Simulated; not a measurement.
{"formula": "FrPbSn", "space_group": "P4/nmm", "property": "orbital make-up of the electronic states", "method": {"name": "r²SCAN, with Löwdin's projections of the states", "program": "our DFT code", "known_error": "In our tests on 61 crystals, our DFT code and VASP agreed within 0.05 eV on a centre and 1 point on a share nine times in ten, but another choice of orbitals often changes a share by 10 to 60% of itself, and typically moves a centre by 0.1 eV, or by 0.3 for an early metal's d and 0.7 for a metal's p."}, "notes": ["Our DFT code projects the states on free atoms' orbitals, made orthogonal by Löwdin's method, and our own script averages over energy, so counts and shares are approximate.", "A shell's centre is the mean energy of the middle 80% of its filled states, over all its element's atoms, and its marks are the means around their 10% and 90% points. Its count includes its share of the bonds, so a formally empty shell has one too.", "Energies are from the Fermi level, and states are counted down to −17 eV. A shell may have gaps between its marks, so its centre is a mean and needn't be a level. Weight in a distant band can pull a mark far out, and the centre too.", "Densities of states are of both spins, and are converged to about 5%, except beside narrow peaks and in dips. Those at the Fermi level are averaged over about 0.1 eV, so beside a steep edge they take in its tail.", "The empty d shell of Fr isn't projected on, though those of Ca, Sr and Ba are. So the other atoms' figures take in part of that weight, and can read up to about a fifth higher than they would beside one of those three.", "The rest of the states lies in shells that aren't named, such as most elements' outer s, or in no orbital, as between the atoms. Most metals' empty p shells aren't projected on, so their neighbours' counts and shares take in part of that weight.", "These states are calculated without spin–orbit coupling, which would split Pb 6p and Sn 5p.", "The remaining notes are on the crystal's structure and ground state.", "Nearly all the compounds of Fr from which the hull is built are copies of like elements' compounds, so a missing competing phase is likelier than usual."], "structure": {"origin_choice": 2, "cell": {"a": 5.346, "c": 9.115}, "sites": [["Fr", "2c", 0.25, 0.25, 0.3394], ["Pb", "2a", 0.75, 0.25, 0], ["Sn", "2c", 0.25, 0.25, 0.8169]], "relaxed_in": "r²SCAN", "starting_structure": "a guess, made by putting other elements into another crystal's structure, with its cell estimated from like compounds, by learned potentials and a fit to DFT's volumes"}, "values": {"filled_shells": {"Pb 6s": {"electrons_per_atom": 1.7, "centre_eV": -8.48, "lower_mark_eV": -10.6, "upper_mark_eV": -4.1}, "Pb 6p": {"electrons_per_atom": 2.4, "centre_eV": -2.73, "lower_mark_eV": -8.1, "upper_mark_eV": -0.8}, "Sn 5s": {"electrons_per_atom": 1.6, "centre_eV": -6.78, "lower_mark_eV": -9.7, "upper_mark_eV": -4.1}, "Sn 5p": {"electrons_per_atom": 2.9, "centre_eV": -1.93, "lower_mark_eV": -6.9, "upper_mark_eV": -0.6}}, "states_at_the_fermi_level_per_eV_per_atom": 0.23, "mean_states_per_eV_per_atom_in_ranges_from_the_fermi_level": {"−1.5 to 0 eV": 0.45, "−0.3 to 0 eV": 0.19, "0 to 0.3 eV": 0.29, "0 to 1.5 eV": 0.46}, "shares_at_the_fermi_level_percent": {"Sn 5p": 40, "Pb 6p": 36, "Pb 6s": 12, "Sn 5s": 2, "the rest": 10}, "states_at_the_fermi_level_per_eV_per_atom_of_its_element": {"Pb 6s": 0.084, "Pb 6p": 0.25, "Sn 5s": 0.012, "Sn 5p": 0.28}}, "ground_state": {"method": "r²SCAN", "program": "our DFT code", "energy_above_hull_meV_per_atom": 31, "magnetic_order": "none"}, "notes_on_the_results": {"notes": ["Within 1.5 eV of the Fermi level the density of states, per eV and atom and averaged over about 0.1 eV, is highest (1.01) at the upper end of that range. Within 1.5 eV of the Fermi level it is lowest (0.18) at −0.20 eV.", "The remaining notes are on the crystal's structure and ground state.", "Spin–orbit coupling takes the ground state's density of states at the Fermi level from 0.23 to 0.29 per eV per atom."]}, "run_times": {"this_property": ["Our DFT code, r²SCAN single point with density of states (6 atoms, 196 k-points, 1,152-point k-mesh for the density of states): 2.2 min on 4 vCPUs (Intel Xeon)."]}}